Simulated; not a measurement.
{"title": "S dissolved in IrSi, between its sites and at its vacancies", "series": ["Light impurities in IrSi, at Ir vacancies", "Light impurities in IrSi, at Si vacancies", "Light impurities in IrSi, between the sites", "S in silicides, at vacancies", "S in silicides, between the sites"], "method": "Plane-wave PAW DFT in VASP 6.6.1, in a neutral periodic cell of the ideal crystal, of fixed size, with no spin–orbit coupling. The supercells have no spin, though PBEsol tested the guest's main structures for a moment. The learned potentials PET-OMat-S 1.0 and PET-MAD-S 1.6 proposed structures and shaped the optimiser's steps, and give none of the values. r²SCAN relaxed them with quicker settings: a coarse 2×2×2 k-mesh, a smearing of 0.2 eV, a cutoff of 400 eV, and softer PAW datasets, some with fewer semicore shells. Those also gave the guest's force constants, by central differences with the host held still. Its final energies are single points at 500 eV, with the recommended or harder datasets, on a 5×5×5 mesh in the coarse mesh's density (Harris's energy), extrapolated from a smearing of 0.1 eV to none. For those each structure was given any symmetry that it had within 0.1 Å, and stretched to those datasets' lattice, which was relaxed at 800 eV. r²SCAN+rVV10, PBEsol and RPBE gave single points at those structures on the coarse mesh, stretched to each one's own lattice (for r²SCAN+rVV10 only to first order, by the pressure), and take r²SCAN's correction for the mesh and its force constants. Each relaxed its own gases and elements.", "search": "Each potential relaxed the guest from starts all over the crystal and within 2.8 Å of each vacancy, and shook the lowest forms. Forms with a neighbour of another element in the vacancy, and the guest at that neighbour's site, were also sought. r²SCAN screened the unlike low ones by single points, and relaxed the likeliest. A lower form can be missed, and the guest meets no other defect or guest. Twenty random cases were searched again, harder and from another seed but with the same potentials. They gave no lower interstitial, and one trap that was 0.04 eV lower. ", "definitions": "A solution energy is that of putting one guest atom in the crystal, in the lowest form found, and is positive where that costs energy. It's static unless it has the zero-point energies, of the guest and the gas alone. At a vacancy the guest may take the empty site or lie beside it, and the removed atom joins its own pure element (face-centred cubic Ir; diamond-cubic Si), so those energies are lower in a crystal that is poor in that element, and the sites are not for one equilibrium. A binding energy is that gained when an interstitial guest meets a vacancy that is already there. A solubility is the guests per host atom in equilibrium with 1 bar of each named gas, for an ideal gas and guests that don't meet. Above about −2 it only says how far the guest's activity must fall for the solution to be dilute, and any compound that the guest forms with the host would cap it. Values at a temperature count the guest's own harmonic vibrations and its equivalent places, but not the host's vibrations, expansion, melting or changes of phase, which can be worth a decade or two. A relaxation volume is the defect's swelling of the crystal at a fixed shape: the rise in the cell's pressure times its volume, over the bulk modulus for an even scaling of the perfect crystal. A free crystal's can differ much where the crystal is anisotropic or its atoms shift under pressure, and a small one even in sign. The strain energy is roughly what the even swelling would release, and hasn't been taken off.", "known_errors": "We found no sound measurement for this sort of guest and host, so these values are unchecked. In tests, a still finer mesh moved solution and binding energies by up to 0.07 eV (6%) in eight cases, harder datasets at 600 eV by up to 0.04 eV (1%) in six, and a self-consistent density moved five solution energies by up to 0.03 eV (1%). Seventeen metals' vacancies were within 3% of a second program's. The fine mesh's own correction can be 0.6 eV (20 to 60%), so the other methods, which borrow it, aren't wholly independent. The cell's size wasn't tested. Relaxation volumes come from the coarse mesh, and were up to 12% off for five interstitials, and probably about 20% for copper's vacancy, though one doubtful test gave 50%.", "host": {"name": "IrSi", "structure": "MnP type", "space_group": "Pnma (62)", "r²SCAN lattice constants, Å": [5.548, 3.262, 6.273], "r²SCAN bulk modulus, under a uniform stretch with no relaxation, GPa": 263, "supercell": "96 sites, about 12 Å or more from their images", "formation energy, eV per atom": {"r²SCAN": -0.74, "r²SCAN+rVV10": -0.74, "PBEsol": -0.74, "RPBE": -0.68}, "r²SCAN mean Bader charges, e": {"Ir": -1.24, "Si": 1.24}}, "forms": {"as an interstitial": {"solution energy, eV": {"from S₂ gas": {"static": {"r²SCAN": 2.27, "r²SCAN+rVV10": 2.18, "PBEsol": 2.08, "RPBE": 2.42}, "with zero-point energies": {"r²SCAN": 2.33, "r²SCAN+rVV10": 2.24, "PBEsol": 2.14, "RPBE": 2.49}}, "from H₂S, leaving H₂": {"static": {"r²SCAN": 3.09, "r²SCAN+rVV10": 2.99, "PBEsol": 3.04, "RPBE": 3.2}, "with zero-point energies": {"r²SCAN": 3.04, "r²SCAN+rVV10": 2.94, "PBEsol": 2.99, "RPBE": 3.15}}}, "agreement": "r²SCAN, r²SCAN+rVV10, PBEsol and RPBE put the static solution energy from S₂ gas from 2.08 to 2.42 eV, a spread of 15% of r²SCAN's value.", "log₁₀ of the solubility in this form": {"under S₂": {"100 °C": {"r²SCAN": -36.9, "r²SCAN+rVV10": -35.7, "PBEsol": -34.3, "RPBE": -39.0}, "400 °C": {"r²SCAN": -23.0, "r²SCAN+rVV10": -22.3, "PBEsol": -21.5, "RPBE": -24.2}, "800 °C": {"r²SCAN": -16.5, "r²SCAN+rVV10": -16.0, "PBEsol": -15.6, "RPBE": -17.2}}, "under H₂S and H₂": {"100 °C": {"r²SCAN": -44.8, "r²SCAN+rVV10": -43.5, "PBEsol": -44.2, "RPBE": -46.4}, "400 °C": {"r²SCAN": -26.3, "r²SCAN+rVV10": -25.6, "PBEsol": -26.0, "RPBE": -27.2}, "800 °C": {"r²SCAN": -17.6, "r²SCAN+rVV10": -17.2, "PBEsol": -17.4, "RPBE": -18.2}}}, "r²SCAN's lowest form": {"form": "The guest lies 1.24 Å from the nearest site, which is one of Si. Site with no atom of its own within 0.7 Å: Si (1.2 Å from the guest). An atom of Si (2.1 Å from the guest) lies off the sites, or shares one.", "guest's nearest atoms' distances, Å": {"Si": [2.05], "Ir": [2.21, 2.21, 2.21]}, "guest's Bader charge, e": -0.74, "guest's Bader volume, Å³": 14.2, "quanta of the guest's vibrations, meV": [52, 59, 59], "relaxation volume, Å³": 19.8, "strain energy of the fixed cell, eV": 0.24, "atoms around the guest (x y z from it, Å)": "Si -2.05 0.00 -0.12; Ir 0.55 0.00 2.14; Ir 0.52 -2.00 -0.79; Ir 0.52 2.00 -0.79; Si 1.58 0.00 -2.18; Si 2.37 -1.71 0.98; Si 2.37 1.71 0.98; Ir -2.29 0.00 2.30; Ir -2.30 1.92 -1.36; Ir -2.30 -1.92 -1.36"}}, "at the Ir vacancy": {"lone vacancy's formation energy, eV": {"r²SCAN": 1.85, "r²SCAN+rVV10": 1.92, "PBEsol": 1.81, "RPBE": 1.68}, "solution energy, with the making of the vacancy, eV": {"from S₂ gas": {"static": {"r²SCAN": 1.85, "r²SCAN+rVV10": 1.71, "PBEsol": 1.43, "RPBE": 1.89}, "with zero-point energies": {"r²SCAN": 1.89, "r²SCAN+rVV10": 1.75, "PBEsol": 1.47, "RPBE": 1.93}}, "from H₂S, leaving H₂": {"static": {"r²SCAN": 2.67, "r²SCAN+rVV10": 2.53, "PBEsol": 2.4, "RPBE": 2.67}, "with zero-point energies": {"r²SCAN": 2.59, "r²SCAN+rVV10": 2.45, "PBEsol": 2.32, "RPBE": 2.59}}}, "binding energy, eV": {"static": {"r²SCAN": 2.27, "r²SCAN+rVV10": 2.38, "PBEsol": 2.46, "RPBE": 2.21}, "with zero-point energies": {"r²SCAN": 2.3, "r²SCAN+rVV10": 2.41, "PBEsol": 2.48, "RPBE": 2.24}}, "agreement": "r²SCAN, r²SCAN+rVV10, PBEsol and RPBE put the static binding energy from 2.21 to 2.46 eV, a spread of 11% of r²SCAN's value.", "log₁₀ of the vacancies per host atom that would trap half of the guests": {"100 °C": {"r²SCAN": -31.6, "r²SCAN+rVV10": -33.0, "PBEsol": -34.0, "RPBE": -30.7}, "400 °C": {"r²SCAN": -17.8, "r²SCAN+rVV10": -18.6, "PBEsol": -19.2, "RPBE": -17.4}, "800 °C": {"r²SCAN": -11.5, "r²SCAN+rVV10": -12.0, "PBEsol": -12.3, "RPBE": -11.2}}, "in r²SCAN": {"form": "The guest is on a site of Ir, 0.64 Å from its centre.", "guest's nearest atoms' distances, Å": {"Si": [2.19, 2.19, 2.65, 2.7], "Ir": [2.35]}, "guest's Bader charge, e": -1.18, "guest's Bader volume, Å³": 18.0, "quanta of the guest's vibrations, meV": [33, 43, 43], "relaxation volume, Å³": 6.9, "strain energy of the fixed cell, eV": 0.03, "atoms around the guest (x y z from it, Å)": "Si -0.49 1.82 1.12; Si -0.49 -1.82 1.12; Ir -2.35 0.00 0.04; Si 1.68 0.00 2.05; Si -1.42 0.00 -2.30; Si 2.25 1.64 -1.23; Si 2.25 -1.64 -1.23; Ir 3.24 0.00 0.21; Ir 0.47 1.66 -2.92; Ir 0.47 -1.66 -2.92; Ir 0.54 -3.37 -0.38; Ir 0.54 3.37 -0.38"}}, "at the Si vacancy": {"lone vacancy's formation energy, eV": {"r²SCAN": 3.52, "r²SCAN+rVV10": 3.64, "PBEsol": 3.63, "RPBE": 3.22}, "solution energy, with the making of the vacancy, eV": {"from S₂ gas": {"static": {"r²SCAN": 1.27, "r²SCAN+rVV10": 1.12, "PBEsol": 1.11, "RPBE": 1.52}, "with zero-point energies": {"r²SCAN": 1.3, "r²SCAN+rVV10": 1.15, "PBEsol": 1.14, "RPBE": 1.56}}, "from H₂S, leaving H₂": {"static": {"r²SCAN": 2.09, "r²SCAN+rVV10": 1.94, "PBEsol": 2.08, "RPBE": 2.29}, "with zero-point energies": {"r²SCAN": 2.01, "r²SCAN+rVV10": 1.85, "PBEsol": 2.0, "RPBE": 2.22}}}, "binding energy, eV": {"static": {"r²SCAN": 4.52, "r²SCAN+rVV10": 4.7, "PBEsol": 4.6, "RPBE": 4.12}, "with zero-point energies": {"r²SCAN": 4.55, "r²SCAN+rVV10": 4.73, "PBEsol": 4.63, "RPBE": 4.15}}, "agreement": "r²SCAN, r²SCAN+rVV10, PBEsol and RPBE put the static binding energy from 4.12 to 4.70 eV, a spread of 13% of r²SCAN's value.", "log₁₀ of the vacancies per host atom that would trap half of the guests": {"100 °C": {"r²SCAN": -62.0, "r²SCAN+rVV10": -64.5, "PBEsol": -63.1, "RPBE": -56.6}, "400 °C": {"r²SCAN": -34.7, "r²SCAN+rVV10": -36.1, "PBEsol": -35.3, "RPBE": -31.8}, "800 °C": {"r²SCAN": -22.1, "r²SCAN+rVV10": -23.0, "PBEsol": -22.5, "RPBE": -20.3}}, "in r²SCAN": {"form": "The guest is on a site of Si, 0.07 Å from its centre.", "guest's nearest atoms' distances, Å": {"Ir": [2.38, 2.38, 2.45, 2.49, 2.63, 2.63], "Si": [2.8, 2.8]}, "guest's Bader charge, e": -0.36, "guest's Bader volume, Å³": 14.0, "quanta of the guest's vibrations, meV": [31, 38, 40], "relaxation volume, Å³": 1.8, "strain energy of the fixed cell, eV": 0.0, "atoms around the guest (x y z from it, Å)": "Ir -0.94 1.70 1.38; Ir -0.94 -1.70 1.38; Ir -0.97 0.00 -2.25; Ir 1.79 0.00 -1.73; Ir 1.82 -1.70 0.87; Ir 1.82 1.70 0.87; Si -2.04 -1.70 -0.89; Si -2.04 1.70 -0.89; Si 0.05 -3.32 -0.07; Si 0.05 3.32 -0.07"}}}, "run_times": ["a perfect crystal, relaxed in r²SCAN in VASP, 4 runs (1 to 8 atoms): 74 to 867 s each on 32 vCPUs (AMD EPYC, Intel Xeon).", "a perfect crystal, relaxed in PBEsol in VASP, 3 runs (1 to 8 atoms): 35 to 683 s each on 32 vCPUs (AMD EPYC).", "a perfect crystal, relaxed in RPBE in VASP, 3 runs (1 to 8 atoms): 33 to 605 s each on 32 vCPUs (AMD EPYC, Intel Xeon).", "a perfect crystal, relaxed in r²SCAN+rVV10 in VASP, 3 runs (1 to 8 atoms): 77 to 1,125 s each on 32 vCPUs (AMD EPYC).", "a reference gas, relaxed in r²SCAN in VASP, with its vibrations, 3 runs (2 to 3 atoms): 197 to 384 s each on 16 vCPUs (AMD EPYC).", "a reference gas, relaxed in PBEsol in VASP, with its vibrations, 3 runs (2 to 3 atoms): 159 to 232 s each on 16 vCPUs (AMD EPYC).", "a reference gas, relaxed in RPBE in VASP, with its vibrations, 3 runs (2 to 3 atoms): 90 to 222 s each on 16 vCPUs (AMD EPYC, Intel Xeon).", "a reference gas, relaxed in r²SCAN+rVV10 in VASP, with its vibrations, 3 runs (2 to 3 atoms): 550 to 1,131 s each on 16 vCPUs (AMD EPYC, Intel Xeon).", "single points in r²SCAN and r²SCAN+rVV10 in VASP, with Bader charges by critic2, and r²SCAN's levels on the fine mesh, 11 runs (95 to 97 atoms): 1,524 to 5,125 s each on 32 vCPUs (AMD EPYC, Intel Xeon).", "a PBEsol single point in VASP, on the coarse mesh, 11 runs (95 to 97 atoms): 363 to 914 s each on 16 vCPUs (AMD EPYC, Intel Xeon).", "a RPBE single point in VASP, on the coarse mesh, 11 runs (95 to 97 atoms): 350 to 672 s each on 16 vCPUs (AMD EPYC, Intel Xeon).", "a search for forms and paths with the learned potential PET-OMat-S 1.0, which only proposes structures (97 atoms): 1,291 s on 8 vCPUs (AMD EPYC).", "a search for forms and paths with the learned potential PET-MAD-S 1.6, which only proposes structures (97 atoms): 2,098 s on 8 vCPUs (AMD EPYC).", "the choice of the next runs, with any further paths from the learned potential PET-OMat-S 1.0, 9 runs: 1 to 346 s each on 4 vCPUs (AMD EPYC, Intel Xeon).", "a r²SCAN single point in VASP, to screen a proposed structure, 94 runs (95 to 97 atoms): 305 to 1,325 s each on 16 vCPUs (AMD EPYC, Intel Xeon).", "a r²SCAN relaxation in VASP, with the guest's force constants, 4 runs (96 to 97 atoms): 1,272 to 1,904 s each on 32 vCPUs (AMD EPYC, Intel Xeon).", "a r²SCAN search for a saddle in VASP, with the guest's force constants and a descent to its ends, 7 runs (97 atoms): 1,880 to 14,060 s each on 32 vCPUs (AMD EPYC, Intel Xeon).", "PBEsol single points in VASP, with and without spin, 4 runs (96 to 97 atoms): 1,059 to 1,197 s each on 16 vCPUs (AMD EPYC).", "a search for single sites' forms with the learned potential PET-MAD-S 1.6, which only proposes structures, 2 runs (95 atoms): 668 to 902 s each on 4 vCPUs (AMD EPYC).", "a search for single sites' forms with the learned potential PET-OMat-S 1.0, which only proposes structures, 2 runs (95 atoms): 677 to 725 s each on 4 vCPUs (AMD EPYC).", "a r²SCAN relaxation in VASP, 2 runs (95 atoms): 833 to 887 s each on 32 vCPUs (AMD EPYC, Intel Xeon).", "a search for the guest's forms at a vacancy with the learned potential PET-OMat-S 1.0, which only proposes structures, 4 runs (96 atoms): 100 to 424 s each on 8 vCPUs (AMD EPYC, Intel Xeon).", "a search for the guest's forms at a vacancy with the learned potential PET-MAD-S 1.6, which only proposes structures, 2 runs (96 atoms): 211 to 214 s each on 8 vCPUs (AMD EPYC)."]}